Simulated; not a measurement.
{"formula": "Sr11Ru4O24", "space_group": "I4_1/a", "property": "orbital make-up of the electronic states", "method": {"name": "r²SCAN, with Löwdin's projections of the states", "program": "our DFT code", "known_error": "In our tests on 61 crystals, our DFT code and VASP agreed within 0.05 eV on a centre and 1 point on a share nine times in ten, but another choice of orbitals often changes a share by 10 to 60% of itself, and typically moves a centre by 0.1 eV, or by 0.3 for an early metal's d and 0.7 for a metal's p."}, "notes": ["Our DFT code projects the states on free atoms' orbitals, made orthogonal by Löwdin's method, and our own script averages over energy, so counts and shares are approximate.", "A shell's centre is the mean energy of the middle 80% of its filled states, over all its element's atoms, and its marks are the means around their 10% and 90% points. Its count includes its share of the bonds, so a formally empty shell has one too.", "What a shell has below the lowest energy that is counted, as in the 2s bands of N, O and F, is left out, so its count can be short.", "Energies are from the valence-band top, and states are counted down to −12 eV. A shell may have gaps between its marks, so its centre is a mean and needn't be a level. Weight in a distant band can pull a mark far out, and the centre too.", "The shares of the highest filled and the lowest empty state are means over any states that are degenerate with them. Those within 0.3 eV can differ, since a flatter band nearby can outweigh that state.", "The rest of the states lies in shells that aren't named, such as most elements' outer s, or in no orbital, as between the atoms. Most metals' empty p shells aren't projected on, so their neighbours' counts and shares take in part of that weight.", "The empty d shell of Sr is projected on for the shares, and not for the counts.", "The d shell of Sr is wide enough to take in part of the neighbours' states, so its weight in the filled states can be too high.", "The remaining notes are on the crystal's structure and ground state.", "r²SCAN can choose the wrong magnetic order, or give one to a crystal that really has none."], "caution": "The crystal's structure or ground state is in some doubt; see the notes after the results.", "values": {"filled_shells": {"Ru 4d": {"electrons_per_atom": 5.3, "centre_eV": -5.19, "lower_mark_eV": -6.0, "upper_mark_eV": -1.6}, "O 2p": {"electrons_per_atom": 5.0, "centre_eV": -2.41, "lower_mark_eV": -5.3, "upper_mark_eV": -0.9}}, "shares_within_0.3_eV_of_the_valence_band_top_percent": {"O 2p": 53, "Ru 4d": 38, "Sr 4d": 5, "the rest": 4}, "shares_within_0.3_eV_of_the_conduction_band_bottom_percent": {"O 2p": 51, "Ru 4d": 41, "Sr 4d": 4, "the rest": 3}, "shares_of_the_highest_filled_state_percent": {"O 2p": 57, "Ru 4d": 37, "Sr 4d": 3, "the rest": 4}, "shares_of_the_lowest_empty_state_percent": {"O 2p": 48, "Ru 4d": 42, "Sr 4d": 4, "the rest": 5}}, "structure": {"origin_choice": 2, "cell": {"a": 11.669, "c": 15.93}, "sites": [["Sr", "4a", 0, 0.25, 0.125], ["Sr", "8e", 0, 0.25, 0.3616], ["Sr", "16f", 0.0252, 0.0378, 0.7183], ["Sr", "16f", 0.204, 0.0124, 0.1376], ["Ru", "8c", 0, 0, 0], ["Ru", "8d", 0, 0, 0.5], ["O", "16f", 0.0135, 0.4765, 0.1181], ["O", "16f", 0.0767, 0.4225, 0.5851], ["O", "16f", 0.096, 0.1271, 0.4766], ["O", "16f", 0.1047, 0.4377, 0.4213], ["O", "16f", 0.1142, 0.1132, 0.9975], ["O", "16f", 0.1212, 0.3827, 0.9812]], "relaxed_in": "r²SCAN", "starting_structure": "a guess, made by putting other elements into another crystal's structure, and relaxing or resizing it with learned potentials"}, "ground_state": {"method": "r²SCAN", "program": "our DFT code", "energy_above_hull_meV_per_atom": 8, "magnetic_order": "antiferromagnetic", "kind_of_order_is_decided_in_this_method": false}, "notes_on_the_results": {"notes": ["The remaining notes are on the crystal's structure and ground state.", "The magnetic order is undecided, since the lowest states are too close to rank with confidence.", "Without a U, the gap in r²SCAN of a compound with moments on an open d shell can be several times too narrow.", "The ground state leaves out spin–orbit coupling, which is strong on Ru, and can change or remove the moments, and with them the order and any gap."]}, "run_times": {"this_property": ["Our DFT code, r²SCAN single point with density of states, 2 runs (78 atoms, 4×4×4 k-mesh, 7×7×7 k-mesh for the density of states, spin-polarised): 55 to 65 min each on 16 vCPUs (AMD EPYC).", "Of these, the runs added for the analysis of the shells (methods run: r²SCAN) used 17 vCPU-hours.", "Of these, the runs added for the analysis of the band edges (methods run: r²SCAN) used 15 vCPU-hours.", "A calculation may also rest on runs that weren't added for it."]}}